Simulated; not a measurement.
{"formula": "LiVOF4", "space_group": "P2_1/c", "property": "orbital make-up of the electronic states", "method": {"name": "r²SCAN, with Löwdin's projections of the states", "program": "our DFT code", "known_error": "In our tests on 61 crystals, our DFT code and VASP agreed within 0.05 eV on a centre and 1 point on a share nine times in ten, but another choice of orbitals often changes a share by 10 to 60% of itself, and typically moves a centre by 0.1 eV, or by 0.3 for an early metal's d and 0.7 for a metal's p."}, "notes": ["Our DFT code projects the states on free atoms' orbitals, made orthogonal by Löwdin's method, and our own script averages over energy, so counts and shares are approximate.", "A shell's centre is the mean energy of the middle 80% of its filled states, over all its element's atoms, and its marks are the means around their 10% and 90% points. Its count includes its share of the bonds, so a formally empty shell has one too.", "What a shell has below the lowest energy that is counted, as in the 2s bands of N, O and F, is left out, so its count can be short.", "Energies are from the valence-band top, and states are counted down to −12 eV. A shell may have gaps between its marks, so its centre is a mean and needn't be a level. Weight in a distant band can pull a mark far out, and the centre too.", "The shares of the highest filled and the lowest empty state are means over any states that are degenerate with them. Those within 0.3 eV can differ, since a flatter band nearby can outweigh that state.", "The rest of the states lies in shells that aren't named, such as most elements' outer s, or in no orbital, as between the atoms. Most metals' empty p shells aren't projected on, so their neighbours' counts and shares take in part of that weight.", "The remaining notes are on the crystal's structure and ground state.", "In a chromate or an alkali metal's vanadate, the gap in r²SCAN can be too wide, as four were by 15 to 23% in our tests."], "values": {"filled_shells": {"V 3d": {"electrons_per_atom": 2.7, "centre_eV": -2.84, "lower_mark_eV": -3.8, "upper_mark_eV": -0.9}, "O 2p": {"electrons_per_atom": 4.4, "centre_eV": -1.21, "lower_mark_eV": -3.0, "upper_mark_eV": -0.1}, "F 2p": {"electrons_per_atom": 5.6, "centre_eV": -1.94, "lower_mark_eV": -3.6, "upper_mark_eV": -0.5}}, "shares_within_0.3_eV_of_the_valence_band_top_percent": {"F 2p": 49, "O 2p": 45, "V 3d": 6, "the rest": 1}, "shares_within_0.3_eV_of_the_conduction_band_bottom_percent": {"V 3d": 79, "F 2p": 19, "the rest": 2}, "shares_of_the_highest_filled_state_percent": {"F 2p": 52, "O 2p": 42, "V 3d": 5, "the rest": 1}, "shares_of_the_lowest_empty_state_percent": {"V 3d": 80, "F 2p": 18, "the rest": 2}}, "structure": {"cell": {"a": 5.339, "b": 4.831, "c": 12.355, "beta": 99.83}, "sites": [["Li", "4e", 0.1587, 0.2022, 0.3633], ["V", "4e", 0.3185, 0.172, 0.1387], ["O", "4e", 0.1483, 0.5845, 0.5989], ["F", "4e", 0.0906, 0.1142, 0.6968], ["F", "4e", 0.2704, 0.1139, 0.5189], ["F", "4e", 0.3761, 0.5689, 0.3861], ["F", "4e", 0.4225, 0.0612, 0.2857]], "relaxed_in": "r²SCAN", "starting_structure": "a guess, made by putting other elements into another crystal's structure, and relaxing or resizing it with learned potentials"}, "ground_state": {"method": "r²SCAN", "program": "our DFT code", "energy_above_hull_meV_per_atom": 0, "magnetic_order": "none"}, "run_times": {"this_property": ["Our DFT code, r²SCAN single point with density of states (28 atoms, 75 k-points, 660-point k-mesh for the density of states): 46 s on 16 vCPUs (Intel Xeon)."]}}